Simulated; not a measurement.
{"series": "The ideal strength of zinc-blende crystals in compression along [1 1 1]", "what_changes": "the crystal", "about": "These values are gathered from the members' own records, and the series may have further members that aren't given here. A pair of members is compared in the methods that have both. The methods disagree on it if two put it in opposite orders, each by more than any stated margin, and it's otherwise too close to tell if one is within that margin. Signs are counted likewise. A percentage is null where the mean size is within the margin. Agreement between methods doesn't show that they're right.", "quantities": [{"quantity": "the peak stress, in GPa", "methods_and_checks": ["The ideal strength is the first peak of the true stress against the engineering strain, along a path that keeps the cell's periodicity and the symmetry that the load leaves. It is an upper bound for a crystal with no defects, and real ones usually fail far below it. Each functional followed its own path in VASP 6.6.1 (a patched build), but any value of HSE06's is an estimate from a single point. Values of this sort haven't been checked against measurements."], "members": [{"member": "zinc-blende BAs", "r2SCAN": 93.4, "PBEsol": 81.4, "RPBE": 79.0, "HSE06": 98.5}, {"member": "zinc-blende AlAs", "note": "HSE06's estimate is rough, since on its coarser k-mesh the same estimate of r²SCAN's own stress is 11% off.", "r2SCAN": 26.4, "PBEsol": 18.9, "RPBE": 20.7, "HSE06": 25.8}, {"member": "zinc-blende SiC", "r2SCAN": 136.7, "PBEsol": 114.5, "RPBE": 115.8, "HSE06": 139.9}, {"member": "zinc-blende GaAs", "r2SCAN": 25.0, "PBEsol": 19.5, "RPBE": 19.2, "HSE06": 25.4}, {"member": "zinc-blende GaSb", "note": "In r²SCAN the path becomes unstable at about 14.9% strain and 14.1 GPa, which is 91% of its highest stress, by a soft phonon at q = (0.5, 0.5, 0.5). Beyond that the crystal would leave this path. It may fail there, or turn into a less symmetric form that carries more, which wasn't followed.", "r2SCAN": 15.5, "PBEsol": 11.9, "RPBE": 11.7, "HSE06": 16.5}, {"member": "zinc-blende CdTe", "note": "In r²SCAN the path becomes unstable at about 24.3% strain and 9.31 GPa, which is 92% of its highest stress, by a long elastic wave that runs along about (0, 0.7, 0.7) in x, y and z and moves the atoms along (1, 0, 0). Beyond that the crystal would leave this path. It may fail there, or turn into a less symmetric form that carries more, which wasn't followed. In r²SCAN there is no peak. The stress hadn't clearly fallen at a strain of 30.0%, where the path was ended. Its highest was 10.1 GPa. In RPBE there is no peak. The stress hadn't clearly fallen at a strain of 30.0%, where the path was ended. Its highest was 8.85 GPa.", "PBEsol": 8.15}, {"member": "zinc-blende InP", "r2SCAN": 18.9, "PBEsol": 15.4, "RPBE": 16.0, "HSE06": 19.5}, {"member": "zinc-blende InAs", "r2SCAN": 14.6, "PBEsol": 11.7, "RPBE": 11.8, "HSE06": 15.0}], "agreement": {"margin": 0.2, "all methods": {"on_each_member's_sign": {"agree": 7, "disagree": 0}, "on_each_pair's_order": {"agree": 19, "disagree": 1, "too_close_to_tell": 1}}, "r2SCAN against PBEsol": {"on_each_member's_sign": {"agree": 7, "disagree": 0}, "on_each_pair's_order": {"agree": 19, "disagree": 1, "too_close_to_tell": 1}, "mean_difference": 8.17, "mean_absolute_difference_as_percent_of_the_mean_size": 20.9, "mean_absolute_difference_in_changes_between_members_as_percent_of_their_mean_size": 17.5}, "RPBE against PBEsol": {"on_each_member's_sign": {"agree": 7, "disagree": 0}, "on_each_pair's_order": {"agree": 19, "disagree": 1, "too_close_to_tell": 1}, "mean_difference": 0.129, "mean_absolute_difference_as_percent_of_the_mean_size": 2.5, "mean_absolute_difference_in_changes_between_members_as_percent_of_their_mean_size": 3.7}, "HSE06 against PBEsol": {"on_each_member's_sign": {"agree": 7, "disagree": 0}, "on_each_pair's_order": {"agree": 19, "disagree": 1, "too_close_to_tell": 1}, "mean_difference": 9.61, "mean_absolute_difference_as_percent_of_the_mean_size": 24.6, "mean_absolute_difference_in_changes_between_members_as_percent_of_their_mean_size": 21.0}}}, {"quantity": "the strain at the peak, in per cent", "methods_and_checks": ["The ideal strength is the first peak of the true stress against the engineering strain, along a path that keeps the cell's periodicity and the symmetry that the load leaves. It is an upper bound for a crystal with no defects, and real ones usually fail far below it. Each functional followed its own path in VASP 6.6.1 (a patched build), but any value of HSE06's is an estimate from a single point. Values of this sort haven't been checked against measurements."], "members": [{"member": "zinc-blende BAs", "r2SCAN": 23.1, "PBEsol": 22.0, "RPBE": 22.0}, {"member": "zinc-blende AlAs", "note": "HSE06's estimate is rough, since on its coarser k-mesh the same estimate of r²SCAN's own stress is 11% off.", "r2SCAN": 24.0, "PBEsol": 21.1, "RPBE": 22.0}, {"member": "zinc-blende SiC", "r2SCAN": 24.0, "PBEsol": 24.0, "RPBE": 24.0}, {"member": "zinc-blende GaAs", "r2SCAN": 20.0, "PBEsol": 18.0, "RPBE": 20.0}, {"member": "zinc-blende GaSb", "note": "In r²SCAN the path becomes unstable at about 14.9% strain and 14.1 GPa, which is 91% of its highest stress, by a soft phonon at q = (0.5, 0.5, 0.5). Beyond that the crystal would leave this path. It may fail there, or turn into a less symmetric form that carries more, which wasn't followed.", "r2SCAN": 18.0, "PBEsol": 16.0, "RPBE": 17.0}, {"member": "zinc-blende CdTe", "note": "In r²SCAN the path becomes unstable at about 24.3% strain and 9.31 GPa, which is 92% of its highest stress, by a long elastic wave that runs along about (0, 0.7, 0.7) in x, y and z and moves the atoms along (1, 0, 0). Beyond that the crystal would leave this path. It may fail there, or turn into a less symmetric form that carries more, which wasn't followed. In r²SCAN there is no peak. The stress hadn't clearly fallen at a strain of 30.0%, where the path was ended. Its highest was 10.1 GPa. In RPBE there is no peak. The stress hadn't clearly fallen at a strain of 30.0%, where the path was ended. Its highest was 8.85 GPa.", "PBEsol": 25.0}, {"member": "zinc-blende InP", "r2SCAN": 23.1, "PBEsol": 21.1, "RPBE": 22.0}, {"member": "zinc-blende InAs", "r2SCAN": 22.0, "PBEsol": 20.0, "RPBE": 22.0}], "agreement": {"margin": 2.0, "all methods": {"on_each_member's_sign": {"agree": 7, "disagree": 0}, "on_each_pair's_order": {"agree": 6, "disagree": 0, "too_close_to_tell": 15}}, "r2SCAN against PBEsol": {"on_each_member's_sign": {"agree": 7, "disagree": 0}, "on_each_pair's_order": {"agree": 9, "disagree": 0, "too_close_to_tell": 12}, "mean_difference": 1.71, "mean_absolute_difference_as_percent_of_the_mean_size": 8.4, "mean_absolute_difference_in_changes_between_members_as_percent_of_their_mean_size": 31.7}, "RPBE against PBEsol": {"on_each_member's_sign": {"agree": 7, "disagree": 0}, "on_each_pair's_order": {"agree": 6, "disagree": 0, "too_close_to_tell": 15}, "mean_difference": 0.971, "mean_absolute_difference_as_percent_of_the_mean_size": 4.8, "mean_absolute_difference_in_changes_between_members_as_percent_of_their_mean_size": 30.5}}}]}